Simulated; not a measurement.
{"formula": "Zr2MnRu5B2", "space_group": "P4/mbm", "property": "magnetocrystalline anisotropy and orbital moments", "method": {"name": "r²SCAN with spin–orbit coupling, in the projected form, by second variation, summed by tetrahedra, without the spins' canting", "program": "dft", "known_error": "On 20 ferromagnetic metals in our tests, given their measured structures and orders, it had the measured easy direction for 16 and the anisotropy constant within a factor of two for 10, but another order can reverse its sign. r²SCAN has no unique form for spins that can tilt. On 60 random magnets with small cells, in the DFT code but with smearing, older PAW data and coarser k-meshes, the spin–orbit part in its multicollinear form, which we trust less, differed from the projected form's by a median of 21%, and had the other sign for 6."}, "notes": ["The anisotropy is for 0 K, and includes the dipolar energy. We haven't tested the orbital moments against measurements.", "An element's sites are numbered as they come in the structure.", "The remaining notes are on the crystal's structure and ground state.", "A non-collinear magnetic order, of which none was calculated, may be lower.", "r²SCAN can give a metal moments that are too large, or that the real one lacks, and can choose the wrong order."], "caution": "Some of these results are doubtful; see the notes after them.", "structure": {"cell": {"a": 9.307, "c": 3.07}, "sites": [["Zr", "4g", 0.176, 0.676, 0], ["Mn", "2a", 0, 0, 0], ["Ru", "2c", 0, 0.5, 0.5], ["Ru", "8j", 0.0711, 0.2149, 0.5], ["B", "4g", 0.3763, 0.8763, 0]], "relaxed_in": "r²SCAN", "starting_structure": "a guess, made by putting other elements into another crystal's structure, and relaxing or resizing it with learned potentials"}, "values": {"anisotropy_constant_MJ_per_m3": -0.091, "anisotropy_energy_meV_per_magnetic_atom": -0.075, "easy_plane_at_right_angles_to": "c", "direction_is_clear_of_the_k_point_error": false, "spin_magnetisation_T": 0.22, "orbital_moments_μB": {"spins along c": {"Mn": 0.018, "Ru1": 0.006, "Ru2": 0.016}, "spins along a": {"Mn": 0.022, "Ru1": 0.007, "Ru2": 0.013}}}, "ground_state": {"method": "r²SCAN", "program": "dft", "energy_above_hull_meV_per_atom": 0, "magnetic_order": "ferromagnetic", "kind_of_order_is_decided_in_this_method": false}, "notes_on_the_results": {"notes": ["Spin–orbit coupling is added to the collinear state by second variation. In r²SCAN the spin moments within atomic spheres are Mn 3.29, Ru1 −0.09, Ru2 −0.10 μB.", "The spins come out lying in the plane at right angles to c. Along c they cost 0.075 meV per magnetic atom more, so K = −0.091 MJ/m³, to within about 0.082 from the k-points and how they are summed. K is too near its error, so which direction is easier isn't settled.", "In meV per magnetic atom, the energy along a less that along c is made of −0.267 from spin–orbit coupling in second variation with smearing, +0.136 from removing the smearing and +0.055 from the dipolar fields between the atoms (without a sample's shape). Half the change in each element's spin–orbit energy is Zr +0.030, Mn +0.076, Ru −0.353, B +0.000. That splits what two elements cause together equally between them, and would add up to the first part if second order were exact. The shares leave out what removing the smearing adds, so they are at best a rough guide to which element causes the anisotropy.", "Orbital moments are means over a site's atoms, projected on orthogonalised (Löwdin) atomic orbitals, in second variation, and positive where parallel to the atom's spin.", "The anisotropy field 2|K|/M would be 1.02 T, but no field, magnetic hardness or energy product is given as a value, since K's sign isn't settled.", "The dipolar part is summed over the spin density of the run without spin–orbit coupling. It leaves out each atom's field on itself, taking an atom to be all the points that lie nearest to it. With touching spheres as the atoms, it would be +0.054 meV per magnetic atom, in place of +0.055.", "In its projected form, r²SCAN sees the spin density only along the direction that is being tested, so a tilt of the spins away from that direction has no exchange field. Symmetry lets the spins cant when they lie along some of these directions. The projected form leaves out the energy of that canting, which can exceed the whole anisotropy, and reverse its sign.", "The finest k-mesh has 4,374 points. The directions' energies are summed on it by tetrahedra, which have no smearing but converge more slowly with the k-mesh. The density, the spin and orbital moments and the elements' shares have a Gaussian smearing of 0.1 eV. The PAW data and the cutoff, of 528 eV, are the defaults of the DFT code.", "The remaining notes are on the crystal's structure and ground state.", "The magnetic order is undecided, since the lowest states are too close to rank with confidence."]}, "run_times": {"this_property": ["r²SCAN single point (20 atoms, 162 k-points, spin-polarised): 27 s on 8 vCPUs (Intel Xeon).", "NumPy and SciPy, dipolar sum over the spin density: 11 s on 8 vCPUs (Intel Xeon).", "r²SCAN single point with force-theorem magnetic anisotropy, continued from the converged state, 2 runs (20 atoms, 162 k-points, spin-polarised): 5.1 min (1,296-point k-mesh for the non-self-consistent bands) and 10 min (4,374-point k-mesh for the non-self-consistent bands) on 8 vCPUs (Intel Xeon).", "Together these used 2.1 vCPU-hours."]}}